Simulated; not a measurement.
{"series": "Ordered monolayers: R–OH → RO* + ½ H₂; bare Mo(110); 3.58 molecules per nm²", "what_changes": "the tail", "about": "These values are gathered from the members' own records, and the series may have further members that aren't given here. A pair of members is compared in the methods that have both. The methods disagree on it if two put it in opposite orders, each by more than any stated margin, and it's otherwise too close to tell if one is within that margin. Signs are counted likewise. A percentage is null where the mean size is within the margin. Agreement between methods doesn't show that they're right.", "quantities": [{"quantity": "the energy of the equation, per molecule, in eV", "methods_and_checks": ["Plane-wave PAW DFT in VASP 6.6.1, at 0 K with no vibrations. rev-vdW-DF2 relaxed the structures, and r²SCAN+rVV10, optB88-vdW and BEEF-vdW are single points on those. These calculations missed our marks against measured monolayers, as their changes of work function are off by 69 to 87%, mostly too negative, and their energies are unchecked. A second, harder search of 55 random layers found a packing over 0.1 eV lower for 3 of them, by up to 0.3 eV (16%). It moved their changes of work function, which depend strongly on the packing, by about 0.14 eV (12%) on average, and by up to 1.6 eV."], "members": [{"member": "R = butyl", "rev-vdW-DF2": -2.02, "r²SCAN+rVV10": -2.11, "optB88-vdW": -2.19, "BEEF-vdW": -1.65}, {"member": "R = phenyl", "note": "A ring has leant over, and binds the metal through its own carbons, so its values are unlike an upright layer's, which in BEEF-vdW is often the lower.", "rev-vdW-DF2": -2.42, "r²SCAN+rVV10": -2.6, "optB88-vdW": -2.42, "BEEF-vdW": -1.77}, {"member": "R = octyl", "rev-vdW-DF2": -2.32, "r²SCAN+rVV10": -2.41, "optB88-vdW": -2.62, "BEEF-vdW": -1.88}, {"member": "R = 1H,1H,2H,2H-perfluorodecyl", "rev-vdW-DF2": -2.36, "r²SCAN+rVV10": -2.68, "optB88-vdW": -2.9, "BEEF-vdW": -2.26}, {"member": "R = dodecyl", "rev-vdW-DF2": -2.66, "r²SCAN+rVV10": -2.76, "optB88-vdW": -3.1, "BEEF-vdW": -2.18}, {"member": "R = octadecyl", "rev-vdW-DF2": -3.2, "r²SCAN+rVV10": -3.32, "optB88-vdW": -3.84, "BEEF-vdW": -2.6}], "agreement": {"margin": 0.1, "all methods": {"on_each_member's_sign": {"agree": 6, "disagree": 0}, "on_each_pair's_order": {"agree": 11, "disagree": 1, "too_close_to_tell": 3}}, "r²SCAN+rVV10 against rev-vdW-DF2": {"on_each_member's_sign": {"agree": 6, "disagree": 0}, "on_each_pair's_order": {"agree": 11, "disagree": 0, "too_close_to_tell": 4}, "mean_difference": -0.15, "mean_absolute_difference_as_percent_of_the_mean_size": 6.0, "mean_absolute_difference_in_changes_between_members_as_percent_of_their_mean_size": 20.6}, "optB88-vdW against rev-vdW-DF2": {"on_each_member's_sign": {"agree": 6, "disagree": 0}, "on_each_pair's_order": {"agree": 12, "disagree": 0, "too_close_to_tell": 3}, "mean_difference": -0.348, "mean_absolute_difference_as_percent_of_the_mean_size": 14.0, "mean_absolute_difference_in_changes_between_members_as_percent_of_their_mean_size": 63.8}, "BEEF-vdW against rev-vdW-DF2": {"on_each_member's_sign": {"agree": 6, "disagree": 0}, "on_each_pair's_order": {"agree": 11, "disagree": 0, "too_close_to_tell": 4}, "mean_difference": 0.44, "mean_absolute_difference_as_percent_of_the_mean_size": 17.6, "mean_absolute_difference_in_changes_between_members_as_percent_of_their_mean_size": 49.9}}}, {"quantity": "the change of work function, in eV", "methods_and_checks": ["Plane-wave PAW DFT in VASP 6.6.1, at 0 K with no vibrations. rev-vdW-DF2 relaxed the structures, and r²SCAN+rVV10, optB88-vdW and BEEF-vdW are single points on those. These calculations missed our marks against measured monolayers, as their changes of work function are off by 69 to 87%, mostly too negative, and their energies are unchecked. A second, harder search of 55 random layers found a packing over 0.1 eV lower for 3 of them, by up to 0.3 eV (16%). It moved their changes of work function, which depend strongly on the packing, by about 0.14 eV (12%) on average, and by up to 1.6 eV."], "members": [{"member": "R = butyl", "rev-vdW-DF2": -1.68, "r²SCAN+rVV10": -1.76, "optB88-vdW": -1.67, "BEEF-vdW": -1.58}, {"member": "R = phenyl", "note": "A ring has leant over, and binds the metal through its own carbons, so its values are unlike an upright layer's, which in BEEF-vdW is often the lower.", "rev-vdW-DF2": -1.41, "r²SCAN+rVV10": -1.48, "optB88-vdW": -1.37, "BEEF-vdW": -1.24}, {"member": "R = octyl", "rev-vdW-DF2": -1.66, "r²SCAN+rVV10": -1.73, "optB88-vdW": -1.65, "BEEF-vdW": -1.57}, {"member": "R = 1H,1H,2H,2H-perfluorodecyl", "rev-vdW-DF2": 0.22, "r²SCAN+rVV10": 0.19, "optB88-vdW": 0.25, "BEEF-vdW": 0.34}, {"member": "R = dodecyl", "rev-vdW-DF2": -1.65, "r²SCAN+rVV10": -1.73, "optB88-vdW": -1.64, "BEEF-vdW": -1.56}, {"member": "R = octadecyl", "rev-vdW-DF2": -1.81, "r²SCAN+rVV10": -1.87, "optB88-vdW": -1.78, "BEEF-vdW": -1.71}], "agreement": {"margin": 0.3, "all methods": {"on_each_member's_sign": {"agree": 5, "disagree": 0, "too_close_to_tell": 1}, "on_each_pair's_order": {"agree": 6, "disagree": 0, "too_close_to_tell": 9}}, "r²SCAN+rVV10 against rev-vdW-DF2": {"on_each_member's_sign": {"agree": 5, "disagree": 0, "too_close_to_tell": 1}, "on_each_pair's_order": {"agree": 6, "disagree": 0, "too_close_to_tell": 9}, "mean_difference": -0.065, "mean_absolute_difference_as_percent_of_the_mean_size": 4.6, "mean_absolute_difference_in_changes_between_members_as_percent_of_their_mean_size": 2.8}, "optB88-vdW against rev-vdW-DF2": {"on_each_member's_sign": {"agree": 5, "disagree": 0, "too_close_to_tell": 1}, "on_each_pair's_order": {"agree": 6, "disagree": 0, "too_close_to_tell": 9}, "mean_difference": 0.0217, "mean_absolute_difference_as_percent_of_the_mean_size": 1.5, "mean_absolute_difference_in_changes_between_members_as_percent_of_their_mean_size": 2.1}, "BEEF-vdW against rev-vdW-DF2": {"on_each_member's_sign": {"agree": 5, "disagree": 0, "too_close_to_tell": 1}, "on_each_pair's_order": {"agree": 6, "disagree": 0, "too_close_to_tell": 9}, "mean_difference": 0.112, "mean_absolute_difference_as_percent_of_the_mean_size": 7.9, "mean_absolute_difference_in_changes_between_members_as_percent_of_their_mean_size": 4.5}}}]}